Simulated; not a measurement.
{"series": "Pairs of S on a site of N with a defect on a site of B in zinc-blende BN, at the charge +2", "what_changes": "the partner", "about": "These values are gathered from the members' own records, and the series may have further members that aren't given here. A pair of members is compared in the methods that have both. The methods disagree on it if two put it in opposite orders, each by more than any stated margin, and it's otherwise too close to tell if one is within that margin. Signs are counted likewise. A percentage is null where the mean size is within the margin. Agreement between methods doesn't show that they're right.", "quantities": [{"quantity": "the relaxation volume with the Fermi level tied to the conduction band's edge, in Å³", "methods_and_checks": ["Plane-wave PAW DFT, from supercells' stresses, with each method on its own lattice. Against measurements, and as a share of their mean size, HSE06 missed the volumes of 12 dopants in Si, Ge, GaAs and diamond by 20% on average, the pressure shifts of 16 levels in Si, Ge, GaAs and InP by 19%, and the traceless dipoles of 6 defects in Si and diamond by 26%, with every clear sign right. Most of those levels' shifts are largely the band's own. No other host was checked, and so no oxide or nitride."], "members": [{"member": "C on a site of B", "note": "In the search this pair lay above its separated parts at every Fermi level, so it isn't bound, and would last only while they can't move.", "HSE06": 9.4, "DD-r²SCAN": 9.6, "r²SCAN": 9.7}, {"member": "Si on a site of B", "note": "In the search this pair lay above its separated parts at every Fermi level, so it isn't bound, and would last only while they can't move.", "HSE06": 17.7, "DD-r²SCAN": 17.9, "r²SCAN": 18.1}], "agreement": {"margin": 0.7, "all methods": {"on_each_member's_sign": {"agree": 2, "disagree": 0}, "on_each_pair's_order": {"agree": 1, "disagree": 0}}, "DD-r²SCAN against HSE06": {"on_each_member's_sign": {"agree": 2, "disagree": 0}, "on_each_pair's_order": {"agree": 1, "disagree": 0}, "mean_difference": 0.2, "mean_absolute_difference_as_percent_of_the_mean_size": 1.5, "mean_absolute_difference_in_changes_between_members_as_percent_of_their_mean_size": 0.0}, "r²SCAN against HSE06": {"on_each_member's_sign": {"agree": 2, "disagree": 0}, "on_each_pair's_order": {"agree": 1, "disagree": 0}, "mean_difference": 0.35, "mean_absolute_difference_as_percent_of_the_mean_size": 2.6, "mean_absolute_difference_in_changes_between_members_as_percent_of_their_mean_size": 1.2}}}]}